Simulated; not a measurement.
{"formula": "CaPtAg", "space_group": "Imma", "property": "orbital make-up of the electronic states", "method": {"name": "r²SCAN, with Löwdin's projections of the states", "program": "our DFT code", "known_error": "In our tests on 61 crystals, our DFT code and VASP agreed within 0.05 eV on a centre and 1 point on a share nine times in ten, but another choice of orbitals often changes a share by 10 to 60% of itself, and typically moves a centre by 0.1 eV, or by 0.3 for an early metal's d and 0.7 for a metal's p."}, "notes": ["Our DFT code projects the states on free atoms' orbitals, made orthogonal by Löwdin's method, and our own script averages over energy, so counts and shares are approximate.", "A shell's centre is the mean energy of the middle 80% of its filled states, over all its element's atoms, and its marks are the means around their 10% and 90% points. Its count includes its share of the bonds, so a formally empty shell has one too.", "Energies are from the Fermi level, and states are counted down to −12 eV. A shell may have gaps between its marks, so its centre is a mean and needn't be a level. Weight in a distant band can pull a mark far out, and the centre too.", "Densities of states are of both spins, and are converged to about 5%, except beside narrow peaks and in dips. Those at the Fermi level are averaged over about 0.1 eV, so beside a steep edge they take in its tail.", "The empty d shell of Ca is projected on for the shares, and not for the counts.", "The d shell of Ca is wide enough to take in part of the neighbours' states, so its weight at the Fermi level can be too high.", "These states are calculated without spin–orbit coupling, which would split Pt 5d."], "caution": "Some of these results are doubtful; see the notes after them.", "structure": {"cell": {"a": 5.407, "b": 5.637, "c": 7.82}, "sites": [["Ca", "4e", 0, 0.25, 0.6296], ["Pt", "4a", 0, 0, 0], ["Ag", "4c", 0.25, 0.25, 0.25]], "relaxed_in": "r²SCAN", "starting_structure": "a guess, made by putting other elements into a known structure and scaling its cell"}, "values": {"filled_shells": {"Pt 5d": {"electrons_per_atom": 9.3, "centre_eV": -2.92, "lower_mark_eV": -5.0, "upper_mark_eV": -1.5}, "Ag 4d": {"electrons_per_atom": 9.8, "centre_eV": -5.23, "lower_mark_eV": -6.2, "upper_mark_eV": -3.4}}, "states_at_the_fermi_level_per_eV_per_atom": 0.31, "mean_states_per_eV_per_atom_in_ranges_from_the_fermi_level": {"−1.5 to 0 eV": 0.41, "−0.3 to 0 eV": 0.31, "0 to 0.3 eV": 0.33, "0 to 1.5 eV": 0.47}, "shares_at_the_fermi_level_percent": {"Ca 3d": 23, "Pt 5d": 18, "Ag 4d": 5, "the rest": 55}, "states_at_the_fermi_level_per_eV_per_atom_of_its_element": {"Ca 3d": 0.21, "Pt 5d": 0.16, "Ag 4d": 0.043}}, "ground_state": {"method": "r²SCAN", "program": "our DFT code", "energy_above_hull_meV_per_atom": 40, "magnetic_order": "none"}, "notes_on_the_results": {"notes": ["Within 1.5 eV of the Fermi level the density of states, per eV and atom and averaged over about 0.1 eV, is highest (0.69) at the lower end of that range. Within 1.5 eV of the Fermi level it is lowest (0.29) at −1.10 eV.", "The rest of the states lies in shells that aren't named, such as most elements' outer s, or in no orbital, as between the atoms. At the Fermi level it is so large that the named shells are a poor description. Most metals' empty p shells aren't projected on, so their neighbours' counts and shares take in part of that weight."]}, "run_times": {"this_property": ["Our DFT code, r²SCAN single point with density of states, 2 runs (6 atoms, 8×8×8 k-mesh, 15×15×15 k-mesh for the density of states): 17 to 20 s each on 16 vCPUs (AMD EPYC).", "Of these, the runs added for the analysis of the shells (methods run: r²SCAN) used 4.5 vCPU-minutes.", "Of these, the runs added for the analysis of the Fermi level (methods run: r²SCAN) used 5.3 vCPU-minutes.", "A calculation may also rest on runs that weren't added for it."]}}